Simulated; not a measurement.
{"formula": "K3HPo", "space_group": "Pm-3m", "property": "band gap", "method": {"name": "HSE06, without phonons or spin–orbit coupling, but for the values that name the coupling", "program": "dft", "known_error": "We have no test against measurement on compounds of Po or At, and in our tests on 56 of Tl, Pb or Bi, HSE06 without spin–orbit coupling missed the measured gap by 0.5 eV on average, and was usually too wide."}, "notes": ["The change that spin–orbit coupling makes to the gap is from HSE06 made self-consistent with it.", "In our tests on 16 gaps under 4 eV, HSE06 with the coupling was 0.2 eV narrower than measured on average, and it can be 1 eV narrower in an ionic crystal.", "The remaining notes are on the crystal's structure and ground state.", "Nearly all the compounds of Po from which the hull is built are copies of like elements' compounds, so a missing competing phase is likelier than usual."], "values": {"band_gap_eV": 3.37, "gap_type": "direct", "valence_top_at": "Γ", "conduction_bottom_at": "Γ", "least_direct_gap_eV": 3.37, "band_gap_with_spin_orbit_eV": 2.72, "least_direct_gap_with_spin_orbit_eV": 2.72}, "structure": {"cell": {"a": 5.375}, "sites": [["K", "3c", 0, 0.5, 0.5], ["H", "1b", 0.5, 0.5, 0.5], ["Po", "1a", 0, 0, 0]], "relaxed_in": "r²SCAN+rVV10", "starting_structure": "a guess, made by putting other elements into another crystal's structure, with its cell estimated from like compounds, by learned potentials and a fit to DFT's volumes"}, "ground_state": {"method": "r²SCAN+rVV10", "program": "dft", "energy_above_hull_meV_per_atom": 0, "band_gap_eV": 3.13, "band_gap_with_spin_orbit_eV": 2.54, "magnetic_order": "none"}, "run_times": {"this_property": ["HSE06 single point, 2 runs (5 atoms): 4 s (3×3×3 k-mesh) and 5 s (32 k-points) on 16 vCPUs (Intel Xeon).", "HSE06+SOC single point (5 atoms, 3×3×3 k-mesh): 17 s on 16 vCPUs (Intel Xeon).", "Together these used 6.9 vCPU-minutes."]}}